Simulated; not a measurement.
{"series": "Ordered monolayers: R–SH → RS* + H*; bare β-Ga₂O₃(010), rebuilt into ridges; 2.91 molecules per nm²", "what_changes": "the tail", "about": "These values are gathered from the members' own records, and the series may have further members that aren't given here. A pair of members is compared in the methods that have both. The methods disagree on it if two put it in opposite orders, each by more than any stated margin, and it's otherwise too close to tell if one is within that margin. Signs are counted likewise. A percentage is null where the mean size is within the margin. Agreement between methods doesn't show that they're right.", "quantities": [{"quantity": "the energy of the equation, per molecule, in eV", "methods_and_checks": ["Plane-wave PAW DFT in VASP 6.6.1, at 0 K with no vibrations. rev-vdW-DF2 relaxed the structures, and r²SCAN+rVV10, optB88-vdW and BEEF-vdW are single points on those. These calculations missed our marks against measured monolayers, as their changes of work function are off by 69 to 87%, mostly too negative, and their energies are unchecked. A second, harder search of 55 random layers found a packing over 0.1 eV lower for 3 of them, by up to 0.3 eV (16%). It moved their changes of work function, which depend strongly on the packing, by about 0.14 eV (12%) on average, and by up to 1.6 eV."], "members": [{"member": "R = butyl", "rev-vdW-DF2": -2.13, "r²SCAN+rVV10": -2.38, "optB88-vdW": -2.3, "BEEF-vdW": -1.89}, {"member": "R = phenyl", "rev-vdW-DF2": -2.25, "r²SCAN+rVV10": -2.53, "optB88-vdW": -2.44, "BEEF-vdW": -1.96}, {"member": "R = octyl", "rev-vdW-DF2": -2.44, "r²SCAN+rVV10": -2.67, "optB88-vdW": -2.75, "BEEF-vdW": -2.14}, {"member": "R = 1H,1H,2H,2H-perfluorodecyl", "rev-vdW-DF2": -2.54, "r²SCAN+rVV10": -2.92, "optB88-vdW": -3.05, "BEEF-vdW": -2.56}, {"member": "R = dodecyl", "rev-vdW-DF2": -2.78, "r²SCAN+rVV10": -3.0, "optB88-vdW": -3.23, "BEEF-vdW": -2.45}, {"member": "R = octadecyl", "rev-vdW-DF2": -3.3, "r²SCAN+rVV10": -3.52, "optB88-vdW": -3.96, "BEEF-vdW": -2.92}], "agreement": {"margin": 0.1, "all methods": {"on_each_member's_sign": {"agree": 6, "disagree": 0}, "on_each_pair's_order": {"agree": 12, "disagree": 1, "too_close_to_tell": 2}}, "r²SCAN+rVV10 against rev-vdW-DF2": {"on_each_member's_sign": {"agree": 6, "disagree": 0}, "on_each_pair's_order": {"agree": 13, "disagree": 0, "too_close_to_tell": 2}, "mean_difference": -0.263, "mean_absolute_difference_as_percent_of_the_mean_size": 10.2, "mean_absolute_difference_in_changes_between_members_as_percent_of_their_mean_size": 13.3}, "optB88-vdW against rev-vdW-DF2": {"on_each_member's_sign": {"agree": 6, "disagree": 0}, "on_each_pair's_order": {"agree": 14, "disagree": 0, "too_close_to_tell": 1}, "mean_difference": -0.382, "mean_absolute_difference_as_percent_of_the_mean_size": 14.8, "mean_absolute_difference_in_changes_between_members_as_percent_of_their_mean_size": 47.1}, "BEEF-vdW against rev-vdW-DF2": {"on_each_member's_sign": {"agree": 6, "disagree": 0}, "on_each_pair's_order": {"agree": 12, "disagree": 1, "too_close_to_tell": 2}, "mean_difference": 0.253, "mean_absolute_difference_as_percent_of_the_mean_size": 10.1, "mean_absolute_difference_in_changes_between_members_as_percent_of_their_mean_size": 30.2}}}, {"quantity": "the change of work function, in eV", "methods_and_checks": ["Plane-wave PAW DFT in VASP 6.6.1, at 0 K with no vibrations. rev-vdW-DF2 relaxed the structures, and r²SCAN+rVV10, optB88-vdW and BEEF-vdW are single points on those. These calculations missed our marks against measured monolayers, as their changes of work function are off by 69 to 87%, mostly too negative, and their energies are unchecked. A second, harder search of 55 random layers found a packing over 0.1 eV lower for 3 of them, by up to 0.3 eV (16%). It moved their changes of work function, which depend strongly on the packing, by about 0.14 eV (12%) on average, and by up to 1.6 eV."], "members": [{"member": "R = butyl"}, {"member": "R = phenyl", "rev-vdW-DF2": -1.17, "r²SCAN+rVV10": -1.12, "optB88-vdW": -1.17, "BEEF-vdW": -1.11}, {"member": "R = octyl"}, {"member": "R = 1H,1H,2H,2H-perfluorodecyl"}, {"member": "R = dodecyl"}, {"member": "R = octadecyl"}]}]}